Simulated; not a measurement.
{"formula": "LiCmW2O8", "space_group": "P-1", "property": "effective masses", "method": {"name": "r²SCAN without spin–orbit coupling or phonons, as the bare bands' conductivity masses, averaged over each edge's carriers at 300 K", "program": "The DFT code and BoltzTraP2 26.3.1"}, "notes": ["A carrier's mass is the harmonic mean over directions.", "The distance to the next band is the least at one k-point, among the states within 0.1 eV of the edge.", "The moments are held in their order, which a real crystal may have lost at 300 K. Another order, even of nearly the same energy, can halve or double a heavy mass.", "In reality an actinide's 5f bands are much changed by spin–orbit coupling and by correlation, which are left out, so the figures for any edge that is made of them are only a rough guide.", "Coordinates of k are in the reciprocal axes of the conventional cell.", "The remaining notes are on the crystal's structure and ground state.", "Nearly all the compounds of Cm from which the hull is built are copies of like elements' compounds, so a missing competing phase is likelier than usual.", "In a wide-gap oxide of Ti, V, Nb, Ta, Mo or W, the gap in r²SCAN is typically 0 to 15% below the measured edge of absorption, by our tests.", "With spin–orbit coupling a gap in r²SCAN is usually too narrow, so it needn't be nearer the real one than the gap without.", "r²SCAN can choose the wrong magnetic order, or give one to a crystal that really has none."], "caution": "Some of these results are doubtful; see the notes after them.", "values": {"electron_mass_mₑ": 8.9, "electron_masses_by_direction_mₑ": {"at 24° from [1−10]": 6.6, "at 15° from the normal to the ab plane": 9.0, "at 17° from [110]": 14}, "electron_density_of_states_mass_mₑ": 9.3, "effective_density_of_conduction_states_at_300_K_per_cm3": 7.1e+20, "conduction_bottom_at": "near k = (0.12, −0.21, 0.4)", "distance_to_the_next_conduction_band_of_its_spin_eV": 0.25, "hole_mass_mₑ": 3.5, "hole_masses_by_direction_mₑ": {"along [111]": 1.3, "at 10° from [10−1]": 15, "at 10° from [1−11]": 50}, "hole_density_of_states_mass_mₑ": 6.9, "effective_density_of_valence_states_at_300_K_per_cm3": 4.6e+20, "valence_top_at": "zone-boundary point k = (0.5, −0.5, 0)", "distance_to_the_next_valence_band_of_its_spin_eV": 0.25}, "structure": {"cell": {"a": 7.064, "b": 7.337, "c": 7.453, "alpha": 114.5, "beta": 115.31, "gamma": 91.19}, "sites": [["Li", "2i", 0.2463, 0.3278, 0.499], ["Cm", "2i", 0.3192, 0.7127, 0.0409], ["W", "2i", 0.1448, 0.1013, 0.789], ["W", "2i", 0.2426, 0.7051, 0.4727], ["O", "2i", 0.0151, 0.1725, 0.4877], ["O", "2i", 0.052, 0.4641, 0.2507], ["O", "2i", 0.1145, 0.8285, 0.2388], ["O", "2i", 0.2106, 0.0108, 0.9867], ["O", "2i", 0.3207, 0.6364, 0.6936], ["O", "2i", 0.3198, 0.3575, 0.935], ["O", "2i", 0.3628, 0.0093, 0.6969], ["O", "2i", 0.4584, 0.6935, 0.4047]], "relaxed_in": "r²SCAN", "starting_structure": "a guess, made by putting other elements into another crystal's structure, with its cell estimated from like compounds, by learned potentials and a fit to DFT's volumes"}, "ground_state": {"method": "r²SCAN", "program": "dft", "energy_above_hull_meV_per_atom": 0, "magnetic_order": "antiferromagnetic"}, "notes_on_the_results": {"on_the_method": {"known_error": "We have no test on magnets or on bands as narrow as its electrons' and holes', whose masses depend strongly on the functional, and whose real carriers often hop as small polarons."}}, "run_times": {"this_property": ["r²SCAN single point with band energies, 6 runs (24 atoms, 150 k-points, spin-polarised): from 88 s (bands at 92 k-points) to 9.4 min (bands at 320 k-points) on 16 vCPUs, summing to 28 min.", "BoltzTraP2, band interpolation and Boltzmann transport (24 atoms, 16 bands, 498 irreducible k-points): 11 s on 4 vCPUs (AMD EPYC).", "Together these used 7.5 vCPU-hours."]}}